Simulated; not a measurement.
{"material": "amorphous Si₇₉Al₂₁ oxynitride with 34% N", "family": "silicate, aluminate and oxynitride glasses", "design": {"Al": 21, "Mg": 0, "Sr": 0, "La": 0, "Y": 0, "Sc": 0, "Ta": 0, "Ti": 0, "nitrogen": 34}, "nominal_atomic_percent": {"Si": 30.16, "Al": 8.02, "O": 40.81, "N": 21.02}, "method": "One small cell of this glass, which a learned potential quenched from the melt. r²SCAN in the DFT code relaxed the atoms without spin, in a cell whose volume the potential had set, and HSE06 was run on the result. A gap lies between a cell's highest filled and lowest empty levels at Γ, so tail and defect states count. The formation energy is from the elements' crystals and O₂ and N₂ molecules, with no correction. The quench is many orders of magnitude faster than any real melt's, and the glass has no hydrogen or pores, so a deposited film may be denser or lighter. This composition may crystallise, unmix or lose nitrogen when it is really melted.", "check_against_measurements": "None of these values has been checked against measurements.", "atoms_in_the_cell": {"Al": 7, "N": 17, "O": 33, "Si": 24}, "shows_crystalline_order": false, "formation_energy_ev_per_atom": -2.196, "r2scan_gap_ev": 3.617, "hse06_gap_ev": 4.547, "relaxation": {"converged": true, "steps": 6, "energy_change_ev": -0.103, "largest_force_left_ev_per_angstrom": 0.044}, "structure_from_the_learned_potential": {"cubic_cell_side_angstrom": 10.08, "positions_angstrom": {"Al": [[7.389, 8.077, 0.843], [1.53, 9.422, 5.187], [9.055, 3.943, 0.054], [9.249, 3.572, 3.319], [6.42, 3.789, 2.173], [4.257, 2.828, 5.197], [4.511, 3.339, 8.171]], "N": [[3.094, 2.783, 3.72], [10.025, 7.251, 7.876], [8.02, 7.138, 2.349], [7.681, 4.488, 3.344], [0.607, 5.077, 9.665], [9.821, 9.937, 5.309], [1.341, 7.535, 5.308], [10.043, 3.912, 1.719], [1.927, 1.707, 1.293], [6.294, 3.052, 7.964], [0.038, 1.658, 3.03], [2.365, 0.009, 3.608], [7.667, 0.883, 6.591], [8.53, 6.811, 5.212], [0.296, 5.175, 6.754], [8.338, 4.875, 8.627], [7.596, 0.434, 3.721]], "O": [[3.454, 8.44, 1.468], [9.873, 9.091, 2.719], [3.786, 6.52, 6.066], [1.644, 8.58, 9.613], [6.215, 8.946, 5.41], [3.918, 2.821, 9.682], [3.436, 2.647, 6.85], [5.813, 1.837, 5.434], [6.274, 2.072, 2.105], [1.849, 1.642, 8.719], [2.784, 5.421, 4.003], [6.909, 9.681, 1.169], [6.217, 6.507, 4.592], [0.719, 2.465, 6.599], [9.362, 2.152, 0.102], [7.102, 4.039, 0.501], [4.895, 4.493, 2.592], [3.649, 7.886, 3.96], [8.338, 3.389, 6.082], [6.602, 7.328, 9.616], [3.694, 0.183, 9.769], [4.093, 7.681, 8.99], [5.095, 4.311, 5.746], [2.514, 4.711, 1.571], [6.066, 6.776, 7.019], [5.314, 5.188, 8.8], [8.016, 8.55, 7.047], [2.309, 0.292, 6.444], [5.029, 9.981, 2.99], [0.696, 6.613, 1.929], [9.816, 9.879, 8.194], [0.275, 4.033, 4.506], [9.256, 8.197, 0.309]], "Si": [[9.319, 0.218, 3.715], [9.586, 7.701, 1.955], [7.73, 6.131, 3.749], [9.857, 5.601, 8.329], [3.625, 9.141, 2.953], [3.225, 8.72, 9.965], [2.772, 6.812, 4.8], [5.217, 5.893, 5.754], [6.443, 0.521, 2.388], [6.827, 4.321, 8.973], [0.026, 6.778, 6.125], [2.029, 1.696, 7.132], [9.975, 3.738, 6.022], [6.745, 0.392, 5.209], [0.281, 2.204, 1.356], [1.021, 5.167, 1.182], [2.063, 1.557, 3.04], [7.209, 7.709, 5.937], [0.148, 8.5, 8.982], [2.899, 1.611, 9.958], [5.445, 6.86, 8.665], [3.341, 4.333, 2.92], [8.959, 9.886, 6.795], [7.135, 2.459, 6.654]]}}, "structure_relaxed_by_dft": {"cubic_cell_side_angstrom": 10.08, "positions_angstrom": {"Al": [[7.403, 8.053, 0.832], [1.518, 9.429, 5.201], [9.079, 3.947, 0.055], [9.247, 3.567, 3.316], [6.402, 3.777, 2.163], [4.258, 2.829, 5.203], [4.52, 3.334, 8.197]], "N": [[3.098, 2.775, 3.722], [10.032, 7.252, 7.868], [8.036, 7.099, 2.333], [7.662, 4.461, 3.359], [0.614, 5.077, 9.674], [9.809, 9.926, 5.322], [1.353, 7.545, 5.308], [10.034, 3.918, 1.722], [1.931, 1.718, 1.309], [6.299, 3.044, 7.971], [0.03, 1.662, 3.043], [2.355, 10.076, 3.617], [7.657, 0.875, 6.58], [8.541, 6.819, 5.212], [0.315, 5.172, 6.752], [8.362, 4.871, 8.634], [7.579, 0.426, 3.709]], "O": [[3.444, 8.473, 1.449], [9.853, 9.083, 2.74], [3.793, 6.543, 6.055], [1.653, 8.593, 9.582], [6.206, 8.951, 5.391], [3.925, 2.835, 9.711], [3.448, 2.662, 6.866], [5.82, 1.848, 5.423], [6.243, 2.055, 2.085], [1.835, 1.699, 8.728], [2.778, 5.404, 4.035], [6.883, 9.646, 1.158], [6.233, 6.533, 4.608], [0.73, 2.468, 6.56], [9.361, 2.146, 0.104], [7.081, 4.041, 0.496], [4.894, 4.51, 2.622], [3.673, 7.852, 3.916], [8.345, 3.382, 6.11], [6.623, 7.28, 9.604], [3.681, 0.211, 9.753], [4.109, 7.705, 8.988], [5.101, 4.321, 5.72], [2.523, 4.705, 1.578], [6.062, 6.768, 7.011], [5.303, 5.18, 8.796], [7.996, 8.536, 7.059], [2.312, 0.307, 6.457], [5.011, 9.992, 2.985], [0.723, 6.626, 1.946], [9.818, 9.87, 8.186], [0.258, 4.043, 4.503], [9.271, 8.189, 0.318]], "Si": [[9.3, 0.215, 3.725], [9.597, 7.695, 1.969], [7.735, 6.104, 3.753], [9.883, 5.603, 8.328], [3.617, 9.137, 2.95], [3.226, 8.748, 9.95], [2.774, 6.821, 4.789], [5.219, 5.9, 5.735], [6.428, 0.507, 2.371], [6.852, 4.323, 8.968], [0.045, 6.777, 6.133], [2.025, 1.713, 7.14], [9.972, 3.744, 6.012], [6.742, 0.397, 5.205], [0.278, 2.21, 1.356], [1.027, 5.169, 1.191], [2.054, 1.557, 3.055], [7.201, 7.708, 5.927], [0.149, 8.494, 8.976], [2.886, 1.634, 9.959], [5.443, 6.846, 8.671], [3.335, 4.341, 2.931], [8.934, 9.869, 6.802], [7.139, 2.457, 6.655]]}}, "run_times": ["a learned potential's quench at 7 K/ps in LAMMPS, 4 melts to a run, 4 runs (398 to 401 atoms): 4,924 to 5,042 s each on 4 vCPUs (AMD EPYC).", "a learned potential's quench of 6 small cells in LAMMPS (81 atoms): 218 s on 4 vCPUs (AMD EPYC).", "r²SCAN relaxation, 6 runs (76 to 81 atoms): 21 to 52 s each on 16 vCPUs (AMD EPYC, Intel Xeon).", "r²SCAN single point, 6 runs (76 to 81 atoms): 7 to 10 s each on 16 vCPUs (AMD EPYC, Intel Xeon).", "HSE06 single point, 6 runs (76 to 81 atoms): 13 to 21 s each on 16 vCPUs (AMD EPYC)."]}